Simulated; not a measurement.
{"reaction": "WF6 + HN(CH3)2 → W(N(CH3)2)F5 + HF", "what": "Protolysis in the gas: the N(CH3)2 of HN(CH3)2 takes the place of F on W, and that leaves with its H.", "about": "One reaction of two uncharged molecules in the gas. The first is a precursor for atomic layer or chemical vapour deposition, a fragment of one or the product of its earlier exchanges, and the other a co-reactant, etchant, by-product or radical that it may meet. Such reactions run where doses overlap, and are only analogues of those on a surface. The reaction was listed by rule, so the same pair may react faster in another way, and its molecules may never have been made. Each is taken as a monomer, though some, such as BH3 and many of Al's, dimerise. Formulas show which atoms are joined, and no multiple bonds.", "method": {"program": "PySCF 2.15.1, in Gaussian basis sets with density fitting. Elements beyond Kr have scalar-relativistic core potentials, and lighter ones no relativity.", "search": "The learned potential OrbMol-v2 searched each molecule's shapes, conformers and spins. It sought the path from random guesses with the bonds half made, and by drawing the free molecules together, and followed each saddle down on both sides. Isomers of one complex are taken to interconvert freely.", "structures": "The lowest few forms of each molecule and the lowest path's saddles were relaxed in ωB97X-D3(BJ), in def2-TZVP with def2-SVP on C and H. So were that path's intermediates, and the reactants' complex and the deepest one where the potential binds them by over 34 kJ/mol, in one whole spin. That functional also gave the harmonic vibrations (by finite differences), the dipoles, the Mayer bond orders and the Hirshfeld charges, whose free atoms are spherical, spin-restricted Hartree–Fock ones.", "energies": "Single points on those structures in def2-TZVPD, with no counterpoise correction. ωB97M-V is the main method, and each molecule has the spin that is lowest in it. Open shells are unrestricted, and so is a singlet saddle, pair's complex or molecule with a partly filled d shell, where ωB97X-D3(BJ) finds that lower. Those states were tested for stability only in that functional, from which the others start. The d⁰ molecules of Cr, Ru and Os were tested too, unless a doubt says otherwise, but are taken as open shells only where all four functionals prefer that by 8 kJ/mol or more, since exact exchange favours it. Other singlet molecules are restricted and untested. r²SCAN has no exact exchange, and usually puts barriers too low. Spin–orbit coupling is left out, but for the levels of free O, OH and halogen atoms, which are from separate first-order PBE0 runs in our DFT code.", "CCSD(T)": "On restricted Hartree–Fock orbitals with a frozen core, in def2-TZVPP, plus MP2's change on going to def2-QZVPP. It isn't extrapolated to a complete basis. Transition metals' outer s and p shells, and the d shells of Ga to Br and In to I, are correlated in these valence bases with no counterpoise correction, which overbinds their saddles and complexes (by up to 26 kJ/mol, or 39%, in a few tests in MP2).", "thermal_terms": "Ideal gases at 1 bar, of rigid rotors with unscaled harmonic vibrations, each in one conformer. The entropy of modes under about 100 cm⁻¹ is damped by Grimme's formula. All the methods share these terms.", "rates": "Transition-state theory from the free reactants over each saddle, with Eckart's tunnelling. That is in series with their meeting, as hard spheres 5 Å across, and with the products' parting, by detailed balance with such a meeting (or for a single product, with its falling apart at kT/h). They're forward rates, in the limit of high pressure, with any complex in a steady state. An error of 10 kJ/mol changes one eightfold at 300 °C. The shared entropies' error can be tenfold too, and isn't in the spread."}, "known_errors": ["Against measurements on small molecules, ωB97M-V missed three of our five marks. Its reaction enthalpies are off by 7 kJ/mol on average (8%) in 27 cases with no transition metal, which passed, and by 20 (24%) in 14 with one, which missed. Its 16 rates of abstraction are off threefold on average, which passed. Its 12 other rates are off twentyfold, and their changes between like cases by 106%, which missed. The worst are its only two of transition metals: Ti(NMe2)4 with NH3 is ten million times too slow, for no known reason, and Fe(CO)4 with H2, which changes spin, 20,000 times too fast. Its 20 activation energies are off by 7 kJ/mol (42%), which missed. In that order CCSD(T), which lacks that Ti case, is off by 6%, 16%, elevenfold, eightfold and 21%. Four more cases have no calculated rate. Nearly all the rates are of silanes and germanes, and none is of Mo, W, Ru, Rh or Ir, nor of an exchange between centres, a silylation, an addition to an oxo or a transfer of O.", "In 47 random cases with a rate, most of them small, a separate search from other random starts gave one over ten times higher in 1 (2%), by 300,000 times, and over ten times lower in 2.", "DFT refines only the potential's lowest saddle for a stage, unless that fails. "], "molecules": {"WF6": {"spin": "singlet", "reacting_bonds": ["W–F 1.84 Å, order 1.09"], "charges_e": ["W +0.99"], "dipole_D": 0.0, "symmetry_number": 24}, "HN(CH3)2": {"spin": "singlet", "reacting_bonds": ["H–N 1.01 Å, order 0.98"], "dipole_D": 1.07, "symmetry_number": 1}, "W(N(CH3)2)F5": {"spin": "singlet", "reacting_bonds": ["W–N 1.91 Å, order 1.33"], "charges_e": ["W +0.89"], "dipole_D": 5.59, "symmetry_number": 2}, "HF": {"spin": "singlet", "reacting_bonds": ["H–F 0.93 Å, order 0.97"], "dipole_D": 1.9, "symmetry_number": 1}}, "reaction_enthalpy_at_298_K_kJ_mol": {"ωB97M-V": 19.6, "PW6B95-D3(BJ)": 10.9, "PBE0-D3(BJ)": 12.5, "r²SCAN-D4": 22.3, "CCSD(T)": -1.5, "range": "23.8 kJ/mol, 178% of their mean size", "signs": "too near zero to tell"}, "of_which_zero_point_kJ_mol": -9.3, "reaction_entropy_at_298_K_J_mol_K": -2.1, "ωB97M-V_reaction_free_energy_at_1_bar_kJ_mol": {"100 °C": 21.1, "200 °C": 22.0, "300 °C": 22.8, "400 °C": 23.6}, "paths": [{"whole_spin": "singlet", "tries": 128, "path": "The lowest found. A lower one may exist.", "stages": [{"saddle_between": "the reactants' complex and the products' complex, by descents on the potential, whose saddle is like this one", "imaginary_mode_cm-1": "219i", "enthalpy_over_the_free_reactants_at_298_K_kJ_mol": {"ωB97M-V": 83.3, "PW6B95-D3(BJ)": 82.2, "PBE0-D3(BJ)": 80.1, "r²SCAN-D4": 75.2, "CCSD(T)": 72.0, "range": "11.3 kJ/mol, 14% of their mean size", "signs": "agree"}, "of_which_zero_point_kJ_mol": 1.1, "entropy_at_298_K_J_mol_K": -162.0, "parting": ["W–F 2.58 Å, order 0.23", "H–N 1.50 Å, order 0.20"], "forming": ["W–N 2.06 Å, order 0.96", "H–F 1.01 Å, order 0.74"], "charge_on_the_first_reactants_atoms_e": -0.13, "structure_Å": "W 0.00 0.00 0.00; F 0.57 -0.80 1.55; F -0.50 1.78 0.27; F -1.70 -0.13 0.71; F 0.09 0.46 -1.78; F 2.10 -1.32 -0.71; F -0.43 -1.65 -0.70; C 2.25 1.34 1.54; H 1.62 2.19 1.87; H 2.17 0.52 2.26; H 3.29 1.67 1.51; N 1.85 0.89 0.19; H 2.36 -0.43 -0.30; C 2.18 1.93 -0.79; H 3.23 2.24 -0.64; H 1.53 2.82 -0.67; H 2.08 1.55 -1.82"}], "lowest_complexes_found": [{"what": "the reactants' complex", "enthalpy_over_the_free_reactants_at_298_K_kJ_mol": {"ωB97M-V": -62.5, "PW6B95-D3(BJ)": -63.8, "PBE0-D3(BJ)": -56.7, "r²SCAN-D4": -63.6, "range": "7.1 kJ/mol, 12% of their mean size", "signs": "agree"}, "entropy_at_298_K_J_mol_K": -175.3, "parting": ["W–F 1.88 Å, order 0.98", "H–N 1.02 Å, order 0.95"], "forming": ["W–N 2.32 Å, order 0.50", "H–F 2.23 Å, order 0.00"], "charge_on_the_first_reactants_atoms_e": -0.28}]}], "rates": {"°C": [100, 200, 300, 400], "log10_rate_constant_cm3_per_molecule_and_s": {"ωB97M-V": [-26.6, -24.0, -22.3, -21.1], "PW6B95-D3(BJ)": [-26.4, -23.9, -22.2, -21.0], "PBE0-D3(BJ)": [-26.1, -23.7, -22.0, -20.8], "r²SCAN-D4": [-25.5, -23.1, -21.6, -20.4], "CCSD(T)": [-25.0, -22.8, -21.3, -20.2], "range": [1.6, 1.2, 1.0, 0.9]}, "ωB97M-V_log10_chance_per_collision": [-17.1, -14.6, -12.9, -11.7], "ωB97M-V_limited_at_300_°C_by": "a saddle", "ωB97M-V_tunnelling_factor_at_the_highest_saddle": [1.0, 1.0, 1.0, 1.0]}, "run_times": ["search over shapes, conformers and spins, with the learned potential OrbMol-v2, 4 runs (2 to 15 atoms): 12 to 47 s each on 4 vCPUs (AMD EPYC, Intel Xeon).", "ωB97X-D3(BJ) relaxations and vibrations, and single points in four functionals, in PySCF, 2 runs (7 to 15 atoms): 278 to 1,492 s each on 8 vCPUs (AMD EPYC).", "ωB97X-D3(BJ) relaxations and vibrations, and single points in four functionals, in PySCF, 2 runs (2 to 10 atoms): 10 to 95 s each on 4 vCPUs (AMD EPYC).", "search for a reaction's path, with the learned potential OrbMol-v2, 2 runs (17 atoms): 331 to 508 s each on 16 vCPUs (AMD EPYC, Intel Xeon).", "ωB97X-D3(BJ) saddle search and vibrations, and single points in four functionals, in PySCF (17 atoms): 870 s on 16 vCPUs (AMD EPYC).", "ωB97X-D3(BJ) relaxation of a complex, its vibrations, and single points in four functionals, in PySCF (17 atoms): 1,427 s on 16 vCPUs (Intel Xeon).", "CCSD(T) in a triple-zeta basis, and MP2 in that and a quadruple-zeta one, in PySCF, 2 runs (15 to 17 atoms): 3,610 to 9,772 s each on 32 vCPUs (AMD EPYC).", "CCSD(T) in a triple-zeta basis, and MP2 in that and a quadruple-zeta one, in PySCF (7 atoms): 630 s on 16 vCPUs (AMD EPYC).", "CCSD(T) in a triple-zeta basis, and MP2 in that and a quadruple-zeta one, in PySCF, 2 runs (2 to 10 atoms): 4 to 91 s each on 4 vCPUs (AMD EPYC)."]}